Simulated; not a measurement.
{"series": "Adsorption of MeOH on NHx-ended nitrides, beyond DFT", "what_changes": "the nitride", "about": "These values are gathered from the members' own records, and the series may have further members that aren't given here. A pair of members is compared in the methods that have both. The methods disagree on it if two put it in opposite orders, each by more than any stated margin, and it's otherwise too close to tell if one is within that margin. Signs are counted likewise. A percentage is null where the mean size is within the margin. Agreement between methods doesn't show that they're right.", "quantities": [{"quantity": "adsorption energy, in eV", "methods_and_checks": ["Plane-wave PAW DFT, with one adsorbate in a periodic slab's cell. A learned potential proposed the poses, r²SCAN+rVV10 relaxed the best, and the other functionals took its lowest structure, which they relaxed again on metals and left as it was elsewhere, so another form may be lower in them. Each value is for the lowest structure found in which the adsorbate stays whole, counted from the clean slab and the free adsorbate, and is negative for binding. A member that reacted in every start, or in effect in its lowest structure, is missing. Reactions weren't searched for and no barrier was calculated, so a member with no remark on a lower product may be only metastable too. Members can also differ in their cell, as each one's coverage shows, and unlike surfaces in their slab's thickness and in how fully they're ended. The methods beyond DFT are single points on r²SCAN+rVV10's structures. The RPA takes the whole slab and PBEsol's orbitals, and rSE adds renormalised single excitations. A CCSD(T)-corrected value is RPA+rSE's on the slab, or failing that r²SCAN+rVV10's, plus CCSD(T)'s difference from it on a capped cluster."], "members": [{"member": "β-Si₃N₄(0001) with 6.0 NH₂ and 6.0 NH per nm²", "note": "0.7 per nm²; hydrogen-bonded; in r²SCAN+rVV10 its class is unchecked against measurements; in CCSD(T) its class is unchecked against measurements", "CCSD(T)-corrected": -0.46, "RPA+rSE": -0.49, "RPA": -0.4, "r²SCAN+rVV10": -0.53, "rev-vdW-DF2": -0.49, "RPBE-D3": -0.53, "HSE06-D3": -0.51, "ωB97M-V": -0.5}, {"member": "TiN(111), with a full layer of NH in the places of the next N", "note": "1.1 per nm²; hydrogen-bonded; in r²SCAN+rVV10 its class is unchecked against measurements; in RPA its class is unchecked against measurements", "RPA": -0.32, "r²SCAN+rVV10": -0.44, "rev-vdW-DF2": -0.36, "vdW-DF2": -0.31}], "agreement": {"margin": 0.05, "all methods": {"on_each_member's_sign": {"agree": 2, "disagree": 0}, "on_each_pair's_order": {"agree": 1, "disagree": 0}}, "r²SCAN+rVV10 against RPA": {"on_each_member's_sign": {"agree": 2, "disagree": 0}, "on_each_pair's_order": {"agree": 1, "disagree": 0}, "mean_difference": -0.125, "mean_absolute_difference_as_percent_of_the_mean_size": 34.7, "mean_absolute_difference_in_changes_between_members_as_percent_of_their_mean_size": 12.5}, "rev-vdW-DF2 against RPA": {"on_each_member's_sign": {"agree": 2, "disagree": 0}, "on_each_pair's_order": {"agree": 1, "disagree": 0}, "mean_difference": -0.065, "mean_absolute_difference_as_percent_of_the_mean_size": 18.1, "mean_absolute_difference_in_changes_between_members_as_percent_of_their_mean_size": 62.5}}}]}